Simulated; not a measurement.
{"property": "local vibrational modes of a defect", "host": "wurtzite AlN", "formula": "AlN", "defect": "Si on a site of Al paired with an interstitial N", "symbol": "Si_Al–N_i", "charge": "+1", "space_group_of_the_host": "P6_3mc", "series": ["Local modes of an interstitial N paired with another defect, in wurtzite AlN", "Local modes of Si_Al–N_i in wurtzite AlN, by charge", "Local modes of Si_Al–N_i(+1) across hosts"], "method": "Every value is calculated by DFT, and not measured, in the plane-wave PAW program VASP 6.6.1, and is in the meta-GGA r²SCAN unless it's under another method's name. The cell has 72 sites, on the lattice of r²SCAN in our DFT code, with one mean-value k-point, a cutoff of 500 eV and the PAW files Al, N_GW_new and Si. Its charge has a uniform background, and its forces no correction for that. Each run began with a rough one in PBEsol, from neutral atoms, whose mismatch in charge can set off a BRMIX warning there. The form and spin that it starts from were the lowest at this charge in HSE06, in a search of many sites, shapes and spins in our DFT code, on an earlier build, in which this charge is stable for some Fermi levels. That leaves out states whose carrier spreads into the host's bands. Such a search misses a lower form in about 4% of cases. r²SCAN relaxed that start, and moved each light atom (N#1 and Si#2) by ±0.02 Å along three axes. The other force constants began as the perfect supercell's in r²SCAN, with guessed springs for new bonds. Those that a local mode needs were then calculated, by further moves along it, until at least 95% of it lay along calculated moves. That analysis is by our own code. To compare methods, the screened hybrid HSE06 and the GGAs PBEsol and RPBE were each set to relax the defect in that cell, and to move it there along the highest of those modes, up to three (only the highest of a degenerate set), allowing for a small change in their shape. All keep that one lattice. Each method's own would change its values. There is no dispersion term, spin–orbit coupling, temperature or zero-point expansion of the lattice.", "lab_check": "For modes of heavier atoms, r²SCAN passed a check against 45 measured lines in semiconductors, with none in an oxide. It found no mode for one. Its harmonic values of the rest were 2.0% off on average and 9% at worst, and its changes between defects in one host were 8% off, with the right sign in 269 of the 270 that were over 3%. HSE06 was about 2% off, and PBEsol and RPBE 3 to 4% too low. Over both H and heavier atoms, 45 isotope shifts were 4.6% off. Most of the measured lines were read in abstracts, reviews and tables, and no mode in a gap of the host's bands was among them.", "known_error": "In 95 defects in oxides, nitrides and other crystals with wide gaps, a cell of about twice this size changed local modes by 0.5% on average and 2.6% at most, but for one that relaxed otherwise. A 2×2×2 k-mesh changed those of about 120 defects by 0.2% on average and 3% at most. Harder PAW files at 950 eV changed 115 defects' modes by 0.5% on average and 7% at most. Moving every atom changed three defects' by at most 0.2%. A mode near a band's edge can count as local in one cell and not in another, and one can be missed if it's weakly localised, above all in a gap, or if it lies mostly on a displaced neighbour. Under 1,000 cm⁻¹ HSE06's values, which come from its forces, are now and then rough. ", "definitions": "A local mode here lies outside the perfect crystal's phonon bands (over 1% above their top, or in a gap and 2.5% clear of them), and has at least 30% of its kinetic energy on the light atoms and their neighbours. The defect's other atoms may have modes of their own, which are given apart, and only where they were calculated and lie over 2% above the bands. The point group is that of the atoms within about 3 Å of the defect, to 0.05 Å. Modes that it makes degenerate are given as one, at their mean, since the cell's shape and its k-points can split them, and can lower the point group too. Wavenumbers are harmonic unless they're called anharmonic, and are for each element's commonest isotope. Whether a mode shows in infrared absorption or Raman scattering isn't calculated. A light atom's force constants and own wavenumbers are with every other atom held, along its three principal axes, and aren't lines of a spectrum. Its quartiles are those of the wavenumbers among which its kinetic energy along that axis is shared once all atoms move. Inside the host's bands these are rough, since they rest mostly on the perfect crystal's force constants, and are no sharp lines. A small v is a vacancy.", "structure_in_r²SCAN": {"shape": "One Si lies 0.38 Å from a 4-fold site of Al, with 4 N at 1.70 to 1.77 Å. One N lies 0.87 Å from a 4-fold site of N, with 1 N at 1.36 Å, 1 Si at 1.70 Å and 3 Al at 2.15 to 2.22 Å. Those two atoms are 1.70 Å apart.", "point_group": "Cs", "atoms_Å": {"N#1": "0.000 0.000 0.000", "Si#2": "1.481 0.834 0.001", "N#3": "-0.752 -0.464 -1.036", "N#4": "1.257 2.408 -0.716", "N#5": "2.732 -0.145 -0.718", "N#6": "1.390 0.781 1.763", "Al#7": "-0.326 -0.205 2.118", "Al#8": "-2.071 0.668 -0.139", "Al#9": "-0.435 -2.170 -0.146", "Al#10": "-0.403 -0.261 -2.868"}, "largest_force_left_eV/Å": 0.009}, "electrons_in_r²SCAN": {"net_spin_μB": 1, "moments_in_the_atoms'_spheres_μB": {"N#1": 0.35, "N#3": 0.25}, "least_gap_within_one_spin_at_the_k_point_eV": 1.18, "energies_of_other_net_spins_above_it_unrelaxed_eV": {"3 μB": 4.94}}, "top_of_the_host's_phonon_bands_in_r²SCAN": "898 cm⁻¹, from the force constants of a perfect cell of 160 sites. Those lack the long-range field of the longest longitudinal optical waves, which may lie higher, or in a gap. Without that field a gap among the optical bands can also close, and a mode in it then isn't listed.", "local_modes": [{"r²SCAN_wavenumber_cm⁻¹": 1343, "degeneracy": 1, "lies": "50% above the host's phonon bands", "motion": "It mainly stretches N#3–N#1.", "shares_of_its_kinetic_energy": {"N#1": 0.6, "N#3": 0.36, "Si#2": 0.02}, "moves_for_a_longest_of_1": {"N#1": "0.70 0.42 0.57", "Si#2": "-0.12 -0.07 0.02", "N#3": "-0.38 -0.23 -0.64", "N#6": "-0.04 -0.02 -0.07"}, "changes_of_bonds_with_those_moves": {"N#1–N#3": 1.74, "N#1–Si#2": -0.96, "N#1–Al#7": -0.42, "N#1–Al#8": 0.6, "N#1–Al#9": 0.61}, "direction_of_N#1's_move": "55° from the c axis", "isotopes_in_r²SCAN": [{"change": "¹⁵N in place of ¹⁴N at N#1", "wavenumber_cm⁻¹": 1316, "shift_cm⁻¹": -27.1}, {"change": "³⁰Si in place of ²⁸Si at Si#2", "wavenumber_cm⁻¹": 1342, "shift_cm⁻¹": -1.0}, {"change": "¹⁵N in place of ¹⁴N at N#3", "wavenumber_cm⁻¹": 1327, "shift_cm⁻¹": -16.2}], "by_method_cm⁻¹": {"r²SCAN": 1343, "HSE06": 1420, "PBEsol": 1317, "RPBE": 1305}, "methods'_range_as_%_of_their_mean": 8.6}, {"r²SCAN_wavenumber_cm⁻¹": 605, "degeneracy": 1, "lies": "in the gap between the host's phonon bands, from 577 to 623 cm⁻¹", "motion": "It's mostly a motion of other atoms, with under a tenth of its kinetic energy on N#1 and Si#2.", "shares_of_its_kinetic_energy": {"N#6": 0.23, "N#3": 0.2, "Al#10": 0.08, "N#5": 0.06, "Si#2": 0.03, "N#4": 0.03}, "moves_for_a_longest_of_1": {"N#1": "0.10 0.02 -0.14", "Si#2": "-0.07 -0.07 -0.24", "N#3": "0.69 0.44 -0.42", "N#4": "0.06 -0.05 -0.36", "N#5": "-0.11 0.02 -0.50", "N#6": "-0.83 -0.50 0.24", "Al#7": "0.06 0.07 -0.03", "Al#8": "-0.10 -0.02 0.11", "Al#9": "-0.06 -0.10 0.06", "Al#10": "-0.09 -0.07 0.40"}, "changes_of_bonds_with_those_moves": {"N#1–N#3": -0.26, "N#1–Si#2": -0.2, "N#1–Al#7": 0.11, "N#1–Al#8": 0.16, "N#1–Al#9": 0.14, "Si#2–N#6": 0.54}, "isotopes_in_r²SCAN": [{"change": "³⁰Si in place of ²⁸Si at Si#2", "wavenumber_cm⁻¹": 605, "shift_cm⁻¹": -0.7}], "by_method_cm⁻¹": {"r²SCAN": 605, "HSE06": 605, "PBEsol": 596, "RPBE": 600}, "methods'_range_as_%_of_their_mean": 1.6}], "light_atoms_in_r²SCAN": [{"atom": "N#1", "neighbours_Å": {"N#3": 1.361, "Si#2": 1.7, "Al#7": 2.153, "Al#8": 2.181, "Al#9": 2.218}, "principal_axes": [{"axis": "-0.75 -0.44 -0.50", "force_constant_eV/Å²": 61.4, "own_wavenumber_cm⁻¹": 1092, "quartiles_cm⁻¹": [520, 1340, 1340]}, {"axis": "-0.45 -0.21 0.87", "force_constant_eV/Å²": 20.4, "own_wavenumber_cm⁻¹": 629, "quartiles_cm⁻¹": [490, 530, 800]}, {"axis": "-0.48 0.87 -0.04", "force_constant_eV/Å²": 5.02, "own_wavenumber_cm⁻¹": 312, "quartiles_cm⁻¹": [170, 200, 350]}]}, {"atom": "Si#2", "neighbours_Å": {"N#1": 1.7, "N#5": 1.744, "N#4": 1.744, "N#6": 1.765}, "principal_axes": [{"axis": "-0.84 -0.46 0.28", "force_constant_eV/Å²": 42.3, "own_wavenumber_cm⁻¹": 641, "quartiles_cm⁻¹": [340, 510, 860]}, {"axis": "-0.48 0.88 0.00", "force_constant_eV/Å²": 34.2, "own_wavenumber_cm⁻¹": 576, "quartiles_cm⁻¹": [290, 440, 800]}, {"axis": "0.25 0.13 0.96", "force_constant_eV/Å²": 30.6, "own_wavenumber_cm⁻¹": 546, "quartiles_cm⁻¹": [280, 490, 660]}]}], "bonds_by_method_Å": {"N#1–N#3": {"r²SCAN": 1.361, "HSE06": 1.345, "PBEsol": 1.363, "RPBE": 1.371}, "mean from Si#2 to N#1, N#5, N#4 and N#6": {"r²SCAN": 1.738, "HSE06": 1.736, "PBEsol": 1.743, "RPBE": 1.744}}, "host_crystal": {"primitive_cell_Å": ["3.1071 0.0000 0.0000", "-1.5536 2.6908 0.0000", "0.0000 0.0000 4.9789"], "supercell_matrices": {"72 sites": [[-3, -1, -1], [3, 1, -1], [0, -3, 1]]}}, "run_times": ["r²SCAN relaxation, force constants and local modes, in VASP, in the small cell (73 atoms): 4,095 s on 16 vCPUs (AMD EPYC).", "HSE06 relaxation and displacements, in VASP, in the small cell (73 atoms): 1,145 s on 32 vCPUs (Intel Xeon).", "PBEsol relaxation and displacements, in VASP, in the small cell (73 atoms): 280 s on 16 vCPUs (AMD EPYC).", "RPBE relaxation and displacements, in VASP, in the small cell (73 atoms): 349 s on 16 vCPUs (Intel Xeon).", "r²SCAN single point at another spin, in VASP, in the small cell (73 atoms): 97 s on 16 vCPUs (AMD EPYC)."]}